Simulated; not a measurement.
{"material": "I4/mmm La₂BiO₂(101) on P-42₁m AgYTe₂(101)", "family": "metals on semiconductors and insulators", "design": {"substrate": "AgYTe2", "film": "La2BiO2", "fit": 1}, "method": "One abrupt interface between two stoichiometric slabs in vacuum, at 0 K, with the film strained to the substrate. Indices are on the axes of each space group's standard setting. Each crystal was relaxed beforehand in r²SCAN+rVV10 in VASP. The learned potential PET-MAD ranked its faces and endings, and with D3 chose the arrangement, and but for magnetic metals and some other magnets set the film's thinning and inner displacements and each slab's far face, which DFT holds as they are. r²SCAN+rVV10 in our DFT code (PAW, 480 eV, dipole correction) relaxed up to 6 Å on each side of the interface, and the same atoms of each slab alone, for up to three pairs of endings. The values are those of the pair with the highest work of separation less the cost of its two cuts, which is the potential's less what the bare slabs gain in DFT. Band edges are those of the unstrained bulk crystals in HSE06, plus any spin–orbit shift from r²SCAN in VASP, lined up by the atoms' potentials in each slab's middle, and followed to the interface along any field there.", "check_against_measurements": {"summary": "The barriers were compared with published measurements on 249 pairs, whatever face was measured and with a pair's two barriers related by its measured gap, and were 0.45 eV off for electrons and 0.53 for holes (root mean square), with the largest misses on wide gaps. Their differences between two substrates under one metal beat predicting none, though for electrons only narrowly without the gaps of over 5 eV, but those between two metals on one substrate didn't: they were 0.44 eV off against 0.38, though 70% of those measured at 0.2 eV or more had the right sign. The works were compared with those of 62 pairs, mostly from liquid drops on ceramics or glass and then raised by 28% (the median by which the solid metals' calculated surface energies exceed their liquids' measured surface tensions), and were 0.76 J/m² too high on average, most of all on nitrides, SiC and diamond, and their differences were worse than predicting none (1.04 against 0.54 J/m²). The dipole is unchecked. Where two metals' barriers were calculated to differ by 0.65 eV or more, the measured difference was typically a third of that, so a ranking of metals is the calculation's, and may not hold in real contacts. The 25 electron barriers that were calculated at 0.6 eV or less, with 1.5 eV or more for holes, were 0.5 eV too low on average. About a fifth of the library was added after this comparison: most of its magnets, ordered alloys and semimetals, every crystal of over 24 atoms, and those with Pr, Nd or a noble gas. Eleven electron barriers with those metals, seven of them Cr's, were then 0.77 eV off, or 0.43 without Cr on BN, which was 2.2 eV too low. Three more were stopped unfinished.", "properties": {"electron barrier": {"bar": "missed, with an error in a change of substrate of 0.63 eV, against a bar of 0.40 and 1.31 for predicting no change", "least_change_taken_as_resolved": "0.65 eV"}, "hole barrier": {"bar": "missed, with an error in a change of substrate of 0.80 eV, against a bar of 0.40 and 1.71 for predicting no change", "least_change_taken_as_resolved": "0.8 eV"}}, "failed": {"a barrier's change between two metals on one substrate": "an error of 0.44 eV, against a bar of 0.40 and 0.38 for predicting no change", "work of separation": "an error in a change of 1.04 J/m², against a bar of 0.45 and 0.54 for predicting no change"}}, "known_limit": "Against measurements of liquid metals on crystals with a gap, this method's works of separation did worse than predicting no change. They are those of ideal, clean faces, and can be many times the measured ones, above all on diamond, SiC and nitrides.", "warnings": ["Nothing tests how far the two crystals would react in time, or whether this interface could be grown. Other faces, endings or oxygen contents can give very different values."], "caution": "Some of these results are doubtful; see the notes after them.", "substrate": {"formula": "AgYTe2", "space_group": "P-42_1m", "lattice_lengths_A": [7.124, 7.124, 4.634], "face": "(101)", "cells_in_the_ending": 1, "outer_planes_before_relaxing": "Te₂, Ag at 0.3 Å, Y at 1.1 Å, Y at 1.5 Å", "on_the_relaxed_bare_face": "each element's outermost atom lies at a depth of 0.0 Å for Te, 0.9 Å for Ag and 1.3 Å for Y", "hse06_gap_eV": 1.44, "r2scan_rvv10_gap_without_spin_orbit_coupling_eV": 1.08, "spin_orbit_coupling_included": true, "bare_ionisation_energy_eV": 5.46, "bare_electron_affinity_eV": 4.02}, "film": {"formula": "La2BiO2", "space_group": "I4/mmm", "lattice_lengths_A": [4.058, 4.058, 14.129], "face": "(101)", "cells_in_the_ending": 1, "outer_planes_before_relaxing": "O, La at 0.3 Å, La at 1.6 Å, O at 2.0 Å", "on_the_relaxed_bare_face": "each element's outermost atom lies at a depth of 0.0 Å for O, 0.4 Å for La and 2.6 Å for Bi", "note": "The lattice lengths are the unstrained crystal's, and the bare levels the strained film's.", "bare_work_function_eV": 1.84}, "fit": "4 cells of La₂BiO₂(101) on 2 of AgYTe₂(101), with [010] along [10-1], in 121.1 Å² and 156 atoms; the film is strained by +4.7% and −3.1% in the plane and −1.2% along its normal", "values": {"electron_barrier_eV": 0.01, "hole_barrier_eV": 1.43, "work_of_separation_J_per_m2": 1.11, "shortest_distance_across_A": 2.06, "interface_dipole_eV": -2.19}, "standard_errors": {"electron_barrier_eV": 0.2, "hole_barrier_eV": 0.2, "interface_dipole_eV": 0.2}, "definitions": {"electron_barrier_eV": "The substrate's conduction edge less the Fermi level.", "hole_barrier_eV": "The Fermi level less the substrate's valence edge.", "work_of_separation_J_per_m2": "The energy to part the interface into two relaxed slabs, with the film still strained.", "shortest_distance_across_A": "The shortest distance between an atom of the substrate and one of the film.", "interface_dipole_eV": "How far joining raises the film's levels against the substrate's, from where a common vacuum level puts them.", "standard_errors": "Rough allowances for tied endings, a field in a slab, charge in r²SCAN's bands or a semimetal's gap on the k-mesh. They aren't statistical, and leave out the method's own error."}, "search": ["the learned potential PET-MAD, with D3's dispersion, relaxed 64 placings of 2 pairs of endings, and has a work of separation of 1.14 J/m² for this one", "AgYTe₂ ends, before relaxing and in one cell of its face, in Te₂, Ag at 0.3 Å, Y at 1.1 Å, Y at 1.5 Å", "La₂BiO₂ ends, before relaxing and in one cell of its face, in O, La at 0.3 Å, La at 1.6 Å, O at 2.0 Å"], "other_endings": ["in the same DFT with La₂BiO₂ ending in Bi, O at 1.0 Å, La at 1.3 Å, La at 2.6 Å, which ranks 0.50 J/m² behind: electron barrier 1.02 eV, hole barrier 0.42 eV, dipole −1.52 eV and work of separation 0.61 J/m², with a bare work function of 3.53 eV for La₂BiO₂ and Bi–Ag nearest across (its joined cell's furthest atom, of Bi, moved 1.27 Å; less sure, for a rearranged joined cell and a slab that may have changed form)"], "bonding": "shortest distance across 2.06 Å (O–Y, the film's atom first); contacts within 1.17 times their covalent radii and 0.7 Å of both atoms' shortest: O–Y 1.7 per nm² at 2.06 Å, La–Te 8.3 per nm² at 3.37–4.03 Å, La–Ag 1.7 per nm² at 3.52–3.92 Å, La–Y 1.7 per nm² at 3.98–4.01 Å", "structure": {"cell_A": [[0.0, 8.499, 0.0], [-14.249, 0.0, 0.0], [0.0, 0.0, 46.08]], "symbols": "Te Te Ag Y Y Ag Te Te Te Te Ag Y Y Ag Te Te Te Te Ag Y Y Ag Te Te Te Te Ag Y Y Ag Te Te Te Te Ag Y Y Ag Te Te Te Te Ag Y Y Ag Te Te Te Te Ag Y Y Ag Te Te Te Te Ag Y Y Ag Te Te Te Te Ag Y Y Ag Te Te Te Te Ag Y Y Ag Te Te Te Te Ag Y Y Ag Te Te Te Te Ag Y Y Ag Te Te Bi O La La O Bi O La La O Bi O La La O Bi O La La O Bi O La La O Bi O La La O Bi O La La O Bi O La La O Bi O La La O Bi O La La O Bi O La La O Bi O La La O", "substrate_atoms": 96, "positions_from_the_learned_potential_A": [[-5.83, 3.07, 6.54], [-4.92, 7.25, 6.69], [-3.92, 1.19, 7.44], [-7.0, 0.56, 7.79], [-3.84, 4.74, 8.05], [-7.08, 4.21, 8.79], [-1.48, 6.61, 8.81], [-2.09, 2.32, 9.09], [-5.66, 0.54, 10.47], [-5.02, 4.63, 10.77], [-3.52, 7.09, 10.75], [-7.12, 6.61, 11.52], [-3.56, 2.12, 11.89], [-7.12, 1.61, 12.67], [-1.44, 4.11, 12.72], [-2.12, 8.17, 13.0], [-5.68, 6.52, 14.29], [-5.0, 2.09, 14.57], [-3.56, 4.59, 14.61], [-7.12, 4.08, 15.4], [-3.56, 8.09, 15.77], [-7.12, 7.58, 16.56], [-1.44, 1.58, 16.6], [-2.12, 5.65, 16.88], [-5.68, 4.0, 18.18], [-5.0, 8.07, 18.45], [-3.56, 2.07, 18.5], [-7.12, 1.56, 19.28], [-3.56, 5.56, 19.66], [-7.12, 5.05, 20.44], [-1.44, 7.55, 20.49], [-2.12, 3.12, 20.76], [-5.68, 1.47, 22.06], [-5.0, 5.54, 22.34], [-3.56, 8.04, 22.38], [-7.12, 7.53, 23.17], [-3.59, 3.01, 23.48], [-7.09, 2.52, 24.28], [-1.48, 5.02, 24.21], [-2.12, 0.58, 24.68], [-5.62, 7.21, 26.01], [-4.97, 2.95, 26.3], [-3.43, 5.4, 26.25], [-7.33, 4.8, 26.76], [-3.63, 0.41, 27.52], [-7.3, 0.92, 26.78], [-1.38, 2.5, 28.37], [-2.0, 6.45, 28.55], [-12.96, 3.07, 6.54], [-12.05, 7.25, 6.69], [-11.05, 1.19, 7.44], [-14.13, 0.56, 7.79], [-10.97, 4.74, 8.05], [-14.21, 4.21, 8.79], [-8.61, 6.61, 8.81], [-9.21, 2.32, 9.09], [-12.79, 0.54, 10.47], [-12.14, 4.63, 10.77], [-10.64, 7.09, 10.75], [0.0, 6.61, 11.52], [-10.69, 2.12, 11.89], [0.0, 1.61, 12.67], [-8.57, 4.11, 12.72], [-9.24, 8.17, 13.0], [-12.81, 6.52, 14.29], [-12.13, 2.09, 14.57], [-10.69, 4.59, 14.61], [0.0, 4.08, 15.4], [-10.69, 8.09, 15.77], [0.0, 7.58, 16.56], [-8.57, 1.58, 16.6], [-9.24, 5.65, 16.88], [-12.81, 4.0, 18.18], [-12.13, 8.07, 18.45], [-10.69, 2.07, 18.5], [0.0, 1.56, 19.28], [-10.69, 5.56, 19.66], [0.0, 5.05, 20.44], [-8.57, 7.55, 20.49], [-9.24, 3.12, 20.76], [-12.81, 1.47, 22.06], [-12.13, 5.54, 22.34], [-10.69, 8.04, 22.38], [0.0, 7.53, 23.17], [-10.72, 3.04, 23.46], [-14.23, 2.5, 24.31], [-8.58, 5.01, 24.16], [-9.27, 0.62, 24.65], [-12.66, 7.38, 26.03], [-12.1, 3.15, 26.24], [-10.46, 5.55, 26.29], [-0.15, 4.95, 26.78], [-10.68, 0.76, 27.53], [-0.51, 0.13, 27.27], [-8.57, 2.73, 28.55], [-8.91, 6.86, 28.34], [-5.33, 3.76, 39.54], [-1.84, 5.89, 39.39], [-8.04, 5.88, 39.27], [-3.4, 5.89, 37.74], [-2.26, 3.76, 37.4], [-6.1, 3.76, 36.64], [-2.75, 5.89, 35.42], [-1.66, 3.75, 35.16], [-4.47, 6.0, 33.88], [-3.41, 3.88, 33.53], [-7.23, 3.95, 32.57], [-3.89, 6.19, 31.55], [-2.83, 4.03, 31.25], [-5.51, 6.28, 30.02], [-4.76, 4.14, 29.82], [-12.45, 1.64, 39.54], [-8.96, 3.76, 39.39], [-0.92, 3.76, 39.27], [-10.52, 3.76, 37.74], [-9.39, 1.63, 37.4], [-13.23, 1.64, 36.64], [-9.87, 3.77, 35.42], [-8.79, 1.63, 35.16], [-11.59, 3.63, 33.88], [-10.53, 1.5, 33.54], [-0.01, 1.5, 32.48], [-11.0, 3.45, 31.53], [-9.94, 1.29, 31.32], [-12.68, 3.32, 30.01], [-11.61, 1.08, 29.39], [-5.33, 8.01, 39.54], [-1.84, 1.64, 39.39], [-8.04, 1.63, 39.27], [-3.4, 1.64, 37.74], [-2.26, 8.01, 37.4], [-6.1, 8.01, 36.64], [-2.75, 1.64, 35.42], [-1.66, 8.0, 35.16], [-4.49, 1.78, 33.91], [-3.41, 8.14, 33.55], [-7.17, 8.13, 32.39], [-3.89, 1.89, 31.59], [-2.79, 8.34, 31.34], [-5.71, 2.12, 30.17], [-4.49, 0.07, 29.41], [-12.45, 5.89, 39.54], [-8.96, 8.01, 39.39], [-0.92, 8.01, 39.27], [-10.52, 8.01, 37.74], [-9.39, 5.88, 37.4], [-13.23, 5.89, 36.64], [-9.87, 8.02, 35.42], [-8.79, 5.88, 35.16], [-11.62, 7.87, 33.9], [-10.55, 5.77, 33.53], [-0.12, 5.75, 32.56], [-11.09, 7.73, 31.55], [-10.0, 5.6, 31.25], [-12.86, 7.52, 30.11], [-11.98, 5.48, 29.77]], "relaxed_positions_A": [[-5.83, 3.07, 6.54], [-4.92, 7.25, 6.69], [-3.92, 1.19, 7.44], [-7.0, 0.56, 7.79], [-3.84, 4.74, 8.05], [-7.08, 4.21, 8.79], [-1.48, 6.61, 8.81], [-2.09, 2.32, 9.09], [-5.66, 0.54, 10.47], [-5.02, 4.63, 10.77], [-3.52, 7.09, 10.75], [-7.12, 6.61, 11.52], [-3.56, 2.12, 11.89], [-7.12, 1.61, 12.67], [-1.44, 4.11, 12.72], [-2.12, 8.17, 13.0], [-5.68, 6.52, 14.29], [-5.0, 2.09, 14.57], [-3.56, 4.59, 14.61], [-7.12, 4.08, 15.4], [-3.56, 8.09, 15.77], [-7.12, 7.58, 16.56], [-1.44, 1.58, 16.6], [-2.12, 5.65, 16.88], [-5.68, 4.0, 18.18], [-5.0, 8.07, 18.45], [-3.56, 2.07, 18.5], [-7.12, 1.56, 19.28], [-3.56, 5.56, 19.66], [-7.12, 5.05, 20.44], [-1.44, 7.55, 20.49], [-2.12, 3.12, 20.76], [-5.68, 1.47, 22.06], [-5.0, 5.54, 22.34], [-3.56, 8.04, 22.38], [-7.12, 7.53, 23.17], [-3.6, 3.0, 23.53], [-7.08, 2.52, 24.33], [-1.47, 5.02, 24.23], [-2.11, 0.59, 24.66], [-5.56, 7.26, 25.93], [-4.98, 2.98, 26.3], [-3.4, 5.43, 26.32], [-7.29, 4.9, 26.76], [-3.64, 0.38, 27.61], [-7.32, 0.85, 26.85], [-1.37, 2.51, 28.33], [-1.93, 6.42, 28.58], [-12.96, 3.07, 6.54], [-12.05, 7.25, 6.69], [-11.05, 1.19, 7.44], [-14.13, 0.56, 7.79], [-10.97, 4.74, 8.05], [-14.21, 4.21, 8.79], [-8.61, 6.61, 8.81], [-9.21, 2.32, 9.09], [-12.79, 0.54, 10.47], [-12.14, 4.63, 10.77], [-10.64, 7.09, 10.75], [0.0, 6.61, 11.52], [-10.69, 2.12, 11.89], [0.0, 1.61, 12.67], [-8.57, 4.11, 12.72], [-9.24, 8.17, 13.0], [-12.81, 6.52, 14.29], [-12.13, 2.09, 14.57], [-10.69, 4.59, 14.61], [0.0, 4.08, 15.4], [-10.69, 8.09, 15.77], [0.0, 7.58, 16.56], [-8.57, 1.58, 16.6], [-9.24, 5.65, 16.88], [-12.81, 4.0, 18.18], [-12.13, 8.07, 18.45], [-10.69, 2.07, 18.5], [0.0, 1.56, 19.28], [-10.69, 5.56, 19.66], [0.0, 5.05, 20.44], [-8.57, 7.55, 20.49], [-9.24, 3.12, 20.76], [-12.81, 1.47, 22.06], [-12.13, 5.54, 22.34], [-10.69, 8.04, 22.38], [0.0, 7.53, 23.17], [-10.72, 3.02, 23.48], [-14.24, 2.5, 24.33], [-8.61, 5.03, 24.19], [-9.25, 0.63, 24.63], [-12.64, 7.46, 25.98], [-12.07, 3.19, 26.22], [-10.47, 5.65, 26.45], [-0.07, 5.02, 26.79], [-10.71, 0.83, 27.6], [-0.47, 0.1, 27.35], [-8.54, 2.79, 28.51], [-8.84, 6.95, 28.39], [-5.33, 3.75, 39.54], [-1.84, 5.88, 39.39], [-8.05, 5.87, 39.27], [-3.4, 5.87, 37.73], [-2.27, 3.75, 37.4], [-6.11, 3.75, 36.64], [-2.75, 5.88, 35.42], [-1.67, 3.74, 35.16], [-4.53, 5.96, 33.94], [-3.44, 3.84, 33.53], [-7.25, 3.91, 32.58], [-3.92, 6.1, 31.58], [-2.84, 3.93, 31.3], [-5.64, 6.09, 30.19], [-4.8, 4.02, 29.85], [-12.46, 1.63, 39.54], [-8.97, 3.75, 39.39], [-0.92, 3.75, 39.27], [-10.53, 3.75, 37.73], [-9.39, 1.62, 37.4], [-13.23, 1.62, 36.64], [-9.88, 3.75, 35.42], [-8.79, 1.62, 35.16], [-11.65, 3.65, 33.93], [-10.56, 1.53, 33.54], [-0.06, 1.52, 32.52], [-11.04, 3.52, 31.53], [-9.94, 1.39, 31.37], [-12.82, 3.48, 30.17], [-11.64, 1.17, 29.41], [-5.33, 8.0, 39.54], [-1.84, 1.63, 39.39], [-8.05, 1.62, 39.27], [-3.4, 1.62, 37.73], [-2.27, 8.0, 37.4], [-6.11, 8.0, 36.64], [-2.75, 1.63, 35.42], [-1.67, 7.99, 35.16], [-4.54, 1.73, 33.95], [-3.44, 8.09, 33.56], [-7.21, 8.08, 32.46], [-3.91, 1.8, 31.61], [-2.8, 8.23, 31.4], [-5.77, 2.0, 30.26], [-4.54, -0.01, 29.41], [-12.46, 5.87, 39.54], [-8.97, 8.0, 39.39], [-0.92, 8.0, 39.27], [-10.53, 8.0, 37.73], [-9.39, 5.87, 37.4], [-13.23, 5.87, 36.64], [-9.88, 8.0, 35.42], [-8.79, 5.87, 35.16], [-11.67, 7.89, 33.94], [-10.57, 5.78, 33.53], [-0.12, 5.74, 32.56], [-11.09, 7.81, 31.57], [-10.02, 5.67, 31.3], [-12.92, 7.63, 30.22], [-12.06, 5.58, 29.73]], "largest_force_eV_per_A": 0.043}, "notes_on_the_results": {"warnings": ["The Fermi level has reached r²SCAN's own conduction band, whose carriers hold it back, so the barriers are less sure. The edges are read just behind the relaxed atoms.", "The joined cell has rearranged, moving an atom of Ag in AgYTe₂ by 1.6 Å, and another search could end elsewhere."]}, "run_times": ["structure search with the learned potential PET-MAD and D3 (156 atoms): 229 s on 16 vCPUs (Intel Xeon).", "r²SCAN+rVV10 potentials and edges of a bulk crystal in our DFT code (8 atoms): 6 s on 16 vCPUs (AMD EPYC).", "HSE06 band edges of a bulk crystal in our DFT code (8 atoms): 19 s on 16 vCPUs (AMD EPYC).", "r²SCAN+rVV10 relaxation of a slab in our DFT code, 5 runs (60 to 156 atoms): 131 to 833 s each on 16 vCPUs (AMD EPYC, Intel Xeon).", "r²SCAN+rVV10 single point of a slab in our DFT code, 5 runs (60 to 156 atoms): 68 to 723 s each on 16 vCPUs (AMD EPYC, Intel Xeon)."]}